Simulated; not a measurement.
{"series": "Competing phases: perovskite CaTiO₃ with 4 M for Ca and 4 Nb for Ti in 8 formula units, with its cations in a quasi-random order, stress-free", "what_changes": "M", "about": "These values are gathered from the members' own records, and the series may have further members that aren't given here. A pair of members is compared in the methods that have both. The methods disagree on it if two put it in opposite orders, each by more than any stated margin, and it's otherwise too close to tell if one is within that margin. Signs are counted likewise. A percentage is null where the mean size is within the margin. Agreement between methods doesn't show that they're right.", "quantities": [{"quantity": "its energy over the compounds into which it could split, in meV per formula unit", "methods_and_checks": ["DFT in VASP at 0 K, in small ordered cells, from structures that the learned potential PET-MAD proposed. Each functional has its own relaxations, but for HSE06, which is on the r²SCAN+rVV10 structures. For such cells it has no check against measurements. A doped cell is one arrangement in one shape of cell, either of which can decide the sign of a change."], "members": [{"member": "K", "note": "As the cell repeats, its added K and Nb atoms form an endless network of sites under 4 Å apart. ", "r²SCAN+rVV10": 177.6, "PBEsol": 167.4, "LDA": 177.6, "HSE06": 172.9}, {"member": "Na", "note": "As the cell repeats, its added Na and Nb atoms form an endless network of sites under 4 Å apart. ", "r²SCAN+rVV10": 50.4, "PBEsol": 46.7, "LDA": 44.7, "HSE06": 51.6}], "agreement": {"margin": 1.5, "all methods": {"on_each_member's_sign": {"agree": 2, "disagree": 0}, "on_each_pair's_order": {"agree": 1, "disagree": 0}}, "PBEsol against r²SCAN+rVV10": {"on_each_member's_sign": {"agree": 2, "disagree": 0}, "on_each_pair's_order": {"agree": 1, "disagree": 0}, "mean_difference": -6.95, "mean_absolute_difference_as_percent_of_the_mean_size": 6.1, "mean_absolute_difference_in_changes_between_members_as_percent_of_their_mean_size": 5.1}, "LDA against r²SCAN+rVV10": {"on_each_member's_sign": {"agree": 2, "disagree": 0}, "on_each_pair's_order": {"agree": 1, "disagree": 0}, "mean_difference": -2.85, "mean_absolute_difference_as_percent_of_the_mean_size": 2.5, "mean_absolute_difference_in_changes_between_members_as_percent_of_their_mean_size": 4.5}, "HSE06 against r²SCAN+rVV10": {"on_each_member's_sign": {"agree": 2, "disagree": 0}, "on_each_pair's_order": {"agree": 1, "disagree": 0}, "mean_difference": -1.75, "mean_absolute_difference_as_percent_of_the_mean_size": 2.6, "mean_absolute_difference_in_changes_between_members_as_percent_of_their_mean_size": 4.6}}}]}